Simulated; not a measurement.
{"formula": "NaCmMo2O8", "space_group": "I-4", "property": "magnetic ground state among collinear orders", "method": {"name": "r²SCAN", "program": "dft", "known_error": "On compounds of Ce, Yb and the actinides in our tests, it told rightly whether a magnet has a net moment or is an antiferromagnet in 29 of 41, and gave moments to 30 of 43 that have no magnetic order."}, "notes": ["The moments are spins alone, and a site's is that within a sphere whose radius is about 0.4 of its atom's shortest bond.", "The values with spin–orbit coupling rest on a further run, with no atom moved and the spins started along c. All the others leave it out.", "Nearly all the compounds of Cm from which the hull is built are copies of like elements' compounds, so a missing competing phase is likelier than usual.", "In a wide-gap oxide of Ti, V, Nb, Ta, Mo or W, the gap in r²SCAN is typically 0 to 15% below the measured edge of absorption, by our tests.", "With spin–orbit coupling a gap in r²SCAN is usually too narrow, so it needn't be nearer the real one than the gap without."], "caution": "Some of these results are doubtful; see the notes after them.", "values": {"magnetic_order": "antiferromagnetic", "kind_of_order_is_decided_in_this_method": true, "net_moment_μB_per_formula_unit": 0.0, "site_moments_μB": {"Cm": [6.5, -6.5]}, "with_spin_orbit": {"sizes_of_spin_moments_μB": {"Cm": 6.32}}, "without_it_on_the_same_k_points": {"sizes_of_spin_moments_μB": {"Cm": 6.5}}, "list_of_orders": [{"order": "the ground state's order (spins opposed in all of the Cm–Cm pairs at 5.26 Å and half at 6.82 Å)", "energy_meV_per_magnetic_atom": -1.0}, {"order": "spins opposed in half of the Cm–Cm pairs at 5.26 Å and half at 6.82 Å", "energy_meV_per_magnetic_atom": -0.7}, {"order": "spins opposed in none of the Cm–Cm pairs at 5.26 Å and all at 6.82 Å", "energy_meV_per_magnetic_atom": -0.2}, {"order": "parallel spins", "energy_meV_per_magnetic_atom": 0}]}, "structure": {"cell": {"a": 5.263, "c": 11.435}, "sites": [["Na", "2a", 0, 0, 0], ["Cm", "2c", 0, 0.5, 0.25], ["Mo", "2b", 0, 0, 0.5], ["Mo", "2d", 0, 0.5, 0.75], ["O", "8g", 0.1442, 0.2392, 0.4128], ["O", "8g", 0.1541, 0.7416, 0.8321]], "relaxed_in": "r²SCAN", "starting_structure": "a guess, made by putting other elements into another crystal's structure, with its cell estimated from like compounds, by learned potentials and a fit to DFT's volumes"}, "ground_state": {"method": "r²SCAN", "program": "dft", "energy_above_hull_meV_per_atom": 0}, "notes_on_the_results": {"notes": ["By their coarse meshes of k-points, the list's energies can be several meV off.", "Spins are opposed in all of the Cm–Cm pairs at 5.26 Å and in half at 6.82 Å. The spins form alternating (110) layers, 3.7 Å apart.", "This is the lowest state found from four collinear starts. The list's distances and energies, per Cm, are from rougher runs with fewer k-points, on the structure relaxed from parallel spins. With the full k-points, and relaxed only where that promised a gain, this state lies 1.0 meV per Cm below parallel spins. Relaxing this order promised next to no gain, so its structure is the one to which the parallel start relaxed."]}}